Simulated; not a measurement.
{"material": "Pmmn CuTe(001) on Pnma LaLuO₃(111)", "family": "metals on semiconductors and insulators", "design": {"substrate": "LaLuO3", "film": "CuTe", "fit": 1}, "method": "One abrupt interface between two stoichiometric slabs in vacuum, at 0 K, with the film strained to the substrate. Indices are on the axes of each space group's standard setting. Each crystal was relaxed beforehand in r²SCAN+rVV10 in VASP. The learned potential PET-MAD ranked its faces and endings, and with D3 chose the arrangement, and but for magnetic metals and some other magnets set the film's thinning and inner displacements and each slab's far face, which DFT holds as they are. r²SCAN+rVV10 in our DFT code (PAW, 480 eV, dipole correction) relaxed up to 6 Å on each side of the interface, and the same atoms of each slab alone, for up to three pairs of endings. The values are those of the pair with the highest work of separation less the cost of its two cuts, which is the potential's less what the bare slabs gain in DFT. Band edges are those of the unstrained bulk crystals in HSE06, plus any spin–orbit shift from r²SCAN in VASP, lined up by the atoms' potentials in each slab's middle, and followed to the interface along any field there.", "check_against_measurements": {"summary": "The barriers were compared with published measurements on 249 pairs, whatever face was measured and with a pair's two barriers related by its measured gap, and were 0.45 eV off for electrons and 0.53 for holes (root mean square), with the largest misses on wide gaps. Their differences between two substrates under one metal beat predicting none, though for electrons only narrowly without the gaps of over 5 eV, but those between two metals on one substrate didn't: they were 0.44 eV off against 0.38, though 70% of those measured at 0.2 eV or more had the right sign. The works were compared with those of 62 pairs, mostly from liquid drops on ceramics or glass and then raised by 28% (the median by which the solid metals' calculated surface energies exceed their liquids' measured surface tensions), and were 0.76 J/m² too high on average, most of all on nitrides, SiC and diamond, and their differences were worse than predicting none (1.04 against 0.54 J/m²). The dipole is unchecked. Where two metals' barriers were calculated to differ by 0.65 eV or more, the measured difference was typically a third of that, so a ranking of metals is the calculation's, and may not hold in real contacts. The 25 electron barriers that were calculated at 0.6 eV or less, with 1.5 eV or more for holes, were 0.5 eV too low on average. About a fifth of the library was added after this comparison: most of its magnets, ordered alloys and semimetals, every crystal of over 24 atoms, and those with Pr, Nd or a noble gas. Eleven electron barriers with those metals, seven of them Cr's, were then 0.77 eV off, or 0.43 without Cr on BN, which was 2.2 eV too low. Three more were stopped unfinished.", "properties": {"electron barrier": {"bar": "missed, with an error in a change of substrate of 0.63 eV, against a bar of 0.40 and 1.31 for predicting no change", "least_change_taken_as_resolved": "0.65 eV"}, "hole barrier": {"bar": "missed, with an error in a change of substrate of 0.80 eV, against a bar of 0.40 and 1.71 for predicting no change", "least_change_taken_as_resolved": "0.8 eV"}}, "failed": {"a barrier's change between two metals on one substrate": "an error of 0.44 eV, against a bar of 0.40 and 0.38 for predicting no change", "work of separation": "an error in a change of 1.04 J/m², against a bar of 0.45 and 0.54 for predicting no change"}}, "warnings": ["The 4f electrons of Lu are held in the core, as for a trivalent atom, by pslibrary's PAW files with an added f projector that was set by agreement with VASP.", "Nothing tests how far the two crystals would react in time, or whether this interface could be grown. Other faces, endings or oxygen contents can give very different values."], "caution": "Some of these results are doubtful; see the notes after them.", "substrate": {"formula": "LaLuO3", "space_group": "Pnma", "lattice_lengths_A": [5.956, 8.295, 5.778], "face": "(111)", "cells_in_the_ending": 1, "outer_planes_before_relaxing": "LaO, O₂ at 0.4 Å, Lu₂O at 0.8 Å, O at 1.0 Å (the cut goes through a plane of La₂O, and leaves it partly filled, with LaO)", "on_the_relaxed_bare_face": "each element's outermost atom lies at a depth of 0.0 Å for La, 0.0 Å for O and 0.6 Å for Lu", "hse06_gap_eV": 6.56, "r2scan_rvv10_gap_without_spin_orbit_coupling_eV": 5.11, "spin_orbit_coupling_included": true, "bare_ionisation_energy_eV": 5.55, "bare_electron_affinity_eV": -1.01}, "film": {"formula": "CuTe", "space_group": "Pmmn", "lattice_lengths_A": [3.195, 3.984, 7.101], "face": "(001)", "cells_in_the_ending": 1, "outer_planes_before_relaxing": "Te, Cu at 1.7 Å, Cu at 2.2 Å", "on_the_relaxed_bare_face": "each element's outermost atom lies at a depth of 0.0 Å for Te and 1.6 Å for Cu", "note": "The lattice lengths are the unstrained crystal's, and the bare levels the strained film's.", "bare_work_function_eV": 4.72}, "fit": "6 cells of CuTe(001) on 1 of LaLuO₃(111), with [010] along [10-1], in 77.0 Å² and 148 atoms; the film is strained by +4.2% and −3.3% in the plane and −0.9% along its normal", "values": {"electron_barrier_eV": 5.34, "hole_barrier_eV": 1.21, "work_of_separation_J_per_m2": 0.45, "shortest_distance_across_A": 2.92, "interface_dipole_eV": 0.38}, "standard_errors": {"work_of_separation_J_per_m2": 0.01, "interface_dipole_eV": 0.09, "shortest_distance_across_A": 0.05}, "definitions": {"electron_barrier_eV": "The substrate's conduction edge less the Fermi level.", "hole_barrier_eV": "The Fermi level less the substrate's valence edge.", "work_of_separation_J_per_m2": "The energy to part the interface into two relaxed slabs, with the film still strained.", "shortest_distance_across_A": "The shortest distance between an atom of the substrate and one of the film.", "interface_dipole_eV": "How far joining raises the film's levels against the substrate's, from where a common vacuum level puts them.", "standard_errors": "Rough allowances for tied endings, a field in a slab, charge in r²SCAN's bands or a semimetal's gap on the k-mesh. They aren't statistical, and leave out the method's own error."}, "search": ["the learned potential PET-MAD, with D3's dispersion, relaxed 32 placings of 2 pairs of endings, and has a work of separation of 0.71 J/m² for this one", "LaLuO₃ ends, before relaxing and in one cell of its face, in LaO, O₂ at 0.4 Å, Lu₂O at 0.8 Å, O at 1.0 Å (the cut goes through a plane of La₂O, and leaves it partly filled, with LaO)", "CuTe ends, before relaxing and in one cell of its face, in Te, Cu at 1.7 Å, Cu at 2.2 Å"], "other_endings": ["in the same DFT with LaLuO₃ ending in La, O at 0.4 Å, Lu₂O₂ at 1.0 Å, O₂ at 1.3 Å (the cut goes through a plane of La₂O, and leaves it partly filled, with La), which ranks 0.01 J/m² behind: electron barrier 5.34 eV, hole barrier 1.21 eV, dipole +0.55 eV and work of separation 0.43 J/m², with a bare ionisation energy of 5.38 eV for LaLuO₃ and Te–O nearest across (its joined cell's furthest atom, of O, moved 1.27 Å; less sure, for a rearranged joined cell and a rearranged bare slab)", "another pair of endings ties with the first, in this ranking or in the potential's alone, so its values could have come first"], "bonding": "shortest distance across 2.92 Å (Te–O, the film's atom first); contacts within 1.17 times their covalent radii and 0.7 Å of both atoms' shortest: Te–Lu 3.9 per nm² at 3.44–3.76 Å, Te–La 5.2 per nm² at 3.56–3.77 Å", "structure": {"cell_A": [[8.298, 0.0, 0.0], [4.023, 9.274, 0.0], [0.0, 0.0, 44.8]], "symbols": "La O O O Lu Lu O O O La La O O O Lu Lu O O O La La O O O Lu Lu O O O La La O O O Lu Lu O O O La La O O O Lu Lu O O O La La O O O Lu Lu O O O La La O O O Lu Lu O O O La La O O O Lu Lu O O O La La O O O Lu Lu O O O La La O O O Lu Lu O O O La Te Cu Cu Te Te Cu Cu Te Te Cu Cu Te Te Cu Cu Te Te Cu Cu Te Te Cu Cu Te Te Cu Cu Te Te Cu Cu Te Te Cu Cu Te Te Cu Cu Te Te Cu Cu Te Te Cu Cu Te", "substrate_atoms": 100, "positions_from_the_learned_potential_A": [[10.28, 6.71, 6.89], [3.29, 1.53, 7.27], [8.48, 7.99, 7.32], [9.81, 4.37, 7.07], [3.61, 3.63, 7.5], [7.81, 3.74, 7.69], [5.78, 3.13, 7.54], [11.49, 8.65, 7.64], [3.96, 5.69, 8.09], [5.49, 0.76, 8.05], [1.82, 0.75, 8.68], [9.9, 6.75, 9.18], [7.51, 5.19, 9.1], [8.5, 2.42, 9.11], [7.85, 7.34, 9.35], [3.65, 7.48, 9.42], [3.37, 3.24, 9.58], [3.99, 0.24, 9.76], [5.75, 7.72, 9.85], [9.88, 4.68, 10.21], [5.42, 4.73, 10.17], [11.29, 9.12, 10.65], [3.42, 5.97, 11.03], [5.84, 2.6, 11.16], [7.87, 1.83, 11.19], [3.81, 1.82, 11.24], [1.71, 1.2, 11.37], [8.21, 7.01, 11.5], [8.6, 3.81, 11.96], [6.05, 8.28, 12.3], [10.08, 8.23, 12.4], [5.84, 5.3, 12.47], [3.5, 3.4, 12.77], [4.28, 0.47, 12.86], [3.77, 5.56, 13.09], [7.92, 5.56, 13.09], [7.54, 1.38, 13.33], [4.04, 7.72, 13.41], [10.0, 5.82, 13.72], [5.76, 2.9, 13.79], [1.5, 2.85, 13.89], [7.25, 7.29, 14.28], [7.54, 4.18, 14.73], [1.82, 0.66, 14.78], [7.92, 9.27, 14.95], [12.07, 9.27, 14.95], [10.0, 8.62, 15.12], [4.28, 5.1, 15.17], [4.57, 1.98, 15.62], [10.32, 6.43, 16.01], [6.06, 6.38, 16.11], [1.82, 3.45, 16.18], [7.78, 1.55, 16.48], [4.28, 7.89, 16.57], [8.05, 3.71, 16.8], [3.9, 3.71, 16.8], [7.54, 8.8, 17.04], [8.31, 5.87, 17.12], [5.98, 3.97, 17.43], [1.73, 1.04, 17.5], [5.77, 0.99, 17.6], [3.23, 5.44, 17.99], [3.52, 2.32, 18.44], [10.11, 8.07, 18.49], [3.9, 7.42, 18.66], [8.05, 7.42, 18.66], [5.98, 6.76, 18.83], [8.55, 3.24, 18.88], [0.54, 0.13, 19.33], [6.32, 4.62, 19.8], [2.03, 4.51, 19.85], [6.09, 1.51, 19.9], [7.76, 8.98, 20.18], [8.57, 6.04, 20.25], [4.02, 1.86, 20.56], [8.19, 1.86, 20.56], [3.43, 6.88, 20.68], [4.29, 4.01, 20.8], [1.96, 2.14, 21.17], [10.06, 8.44, 21.12], [5.79, 8.4, 21.43], [7.46, 3.59, 21.66], [7.92, 0.32, 22.07], [6.08, 6.18, 21.94], [8.21, 5.6, 22.43], [3.96, 5.58, 22.34], [10.23, 4.82, 22.36], [4.37, 1.48, 22.73], [8.77, 7.64, 22.85], [2.36, 2.81, 23.48], [6.42, 2.86, 23.69], [6.19, 8.94, 23.9], [3.99, 7.22, 23.71], [4.54, 4.34, 24.02], [8.23, 0.07, 24.16], [8.36, 9.18, 24.14], [7.37, 5.01, 24.29], [8.7, 2.17, 24.2], [6.25, 0.64, 24.63], [5.72, 6.35, 24.87], [5.91, 0.43, 37.91], [7.99, 0.44, 36.32], [9.97, 8.18, 35.68], [3.74, 8.16, 34.1], [5.88, 0.45, 31.0], [7.98, 0.61, 29.47], [9.97, 8.11, 28.86], [3.76, 8.19, 27.31], [1.76, 0.43, 37.91], [3.84, 0.44, 36.32], [5.82, 8.18, 35.68], [7.89, 8.16, 34.1], [1.77, 0.42, 31.01], [3.83, 0.54, 29.39], [5.86, 8.12, 28.84], [7.94, 8.14, 27.23], [1.72, 3.53, 37.91], [3.8, 3.53, 36.32], [1.75, 1.99, 35.68], [3.82, 1.98, 34.1], [1.74, 3.5, 31.1], [3.8, 3.55, 29.51], [1.77, 2.06, 28.81], [3.8, 2.01, 27.13], [5.87, 3.53, 37.91], [7.95, 3.53, 36.32], [5.9, 1.99, 35.68], [7.97, 1.98, 34.1], [5.85, 3.52, 31.09], [7.95, 3.5, 29.55], [5.87, 2.09, 28.79], [7.97, 2.04, 27.25], [9.98, 6.62, 37.91], [3.76, 6.62, 36.32], [10.01, 5.09, 35.68], [3.78, 5.07, 34.1], [10.01, 6.65, 31.08], [3.79, 6.49, 29.49], [10.0, 5.06, 28.93], [3.69, 5.04, 27.25], [5.83, 6.62, 37.91], [7.91, 6.62, 36.32], [5.86, 5.09, 35.68], [7.93, 5.07, 34.1], [5.84, 6.63, 31.07], [7.91, 6.45, 29.54], [5.84, 5.0, 28.83], [7.97, 5.03, 27.3]], "relaxed_positions_A": [[10.28, 6.71, 6.89], [3.29, 1.53, 7.27], [8.48, 7.99, 7.32], [9.81, 4.37, 7.07], [3.61, 3.63, 7.5], [7.81, 3.74, 7.69], [5.78, 3.13, 7.54], [11.49, 8.65, 7.64], [3.96, 5.69, 8.09], [5.49, 0.76, 8.05], [1.82, 0.75, 8.68], [9.9, 6.75, 9.18], [7.51, 5.19, 9.1], [8.5, 2.42, 9.11], [7.85, 7.34, 9.35], [3.65, 7.48, 9.42], [3.37, 3.24, 9.58], [3.99, 0.24, 9.76], [5.75, 7.72, 9.85], [9.88, 4.68, 10.21], [5.42, 4.73, 10.17], [11.29, 9.12, 10.65], [3.42, 5.97, 11.03], [5.84, 2.6, 11.16], [7.87, 1.83, 11.19], [3.81, 1.82, 11.24], [1.71, 1.2, 11.37], [8.21, 7.01, 11.5], [8.6, 3.81, 11.96], [6.05, 8.28, 12.3], [10.08, 8.23, 12.4], [5.84, 5.3, 12.47], [3.5, 3.4, 12.77], [4.28, 0.47, 12.86], [3.77, 5.56, 13.09], [7.92, 5.56, 13.09], [7.54, 1.38, 13.33], [4.04, 7.72, 13.41], [10.0, 5.82, 13.72], [5.76, 2.9, 13.79], [1.5, 2.85, 13.89], [7.25, 7.29, 14.28], [7.54, 4.18, 14.73], [1.82, 0.66, 14.78], [7.92, 9.27, 14.95], [12.07, 9.27, 14.95], [10.0, 8.62, 15.12], [4.28, 5.1, 15.17], [4.57, 1.98, 15.62], [10.32, 6.43, 16.01], [6.06, 6.38, 16.11], [1.82, 3.45, 16.18], [7.78, 1.55, 16.48], [4.28, 7.89, 16.57], [8.05, 3.71, 16.8], [3.9, 3.71, 16.8], [7.54, 8.8, 17.04], [8.31, 5.87, 17.12], [5.98, 3.97, 17.43], [1.73, 1.04, 17.5], [5.77, 0.99, 17.6], [3.23, 5.44, 17.99], [3.52, 2.32, 18.44], [10.11, 8.07, 18.49], [3.9, 7.42, 18.66], [8.05, 7.42, 18.66], [5.98, 6.76, 18.83], [8.55, 3.24, 18.88], [0.54, 0.13, 19.33], [6.29, 4.6, 19.75], [2.02, 4.52, 19.8], [6.08, 1.53, 19.95], [7.75, 8.99, 20.18], [8.54, 6.06, 20.28], [4.01, 1.87, 20.53], [8.18, 1.87, 20.52], [3.49, 6.93, 20.71], [4.29, 4.0, 20.85], [1.95, 2.09, 21.17], [10.06, 8.46, 21.1], [5.79, 8.41, 21.35], [7.5, 3.61, 21.66], [7.9, 0.39, 22.1], [6.06, 6.22, 22.13], [8.22, 5.61, 22.41], [3.92, 5.59, 22.35], [10.22, 4.84, 22.35], [4.35, 1.47, 22.71], [8.73, 7.65, 22.86], [2.29, 2.8, 23.39], [6.38, 2.89, 23.62], [6.17, 8.93, 24.04], [3.91, 7.23, 23.77], [4.52, 4.33, 24.04], [8.19, 0.07, 24.13], [8.34, 9.2, 24.09], [7.41, 4.99, 24.3], [8.69, 2.15, 24.37], [6.21, 0.64, 24.72], [5.79, 6.45, 24.72], [5.92, 0.42, 38.04], [8.0, 0.43, 36.44], [9.98, 8.16, 35.81], [3.75, 8.15, 34.22], [5.9, 0.42, 31.02], [7.99, 0.68, 29.49], [9.98, 8.05, 28.91], [3.76, 8.16, 27.38], [1.77, 0.42, 38.04], [3.85, 0.43, 36.44], [5.83, 8.16, 35.81], [7.9, 8.15, 34.22], [1.79, 0.41, 31.01], [3.84, 0.57, 29.44], [5.87, 8.02, 28.87], [7.95, 8.11, 27.33], [1.73, 3.51, 38.04], [3.81, 3.52, 36.44], [1.77, 1.98, 35.81], [3.83, 1.97, 34.22], [1.75, 3.49, 31.14], [3.82, 3.58, 29.54], [1.76, 2.1, 28.81], [3.84, 1.99, 27.2], [5.88, 3.51, 38.04], [7.96, 3.52, 36.44], [5.91, 1.98, 35.81], [7.98, 1.97, 34.22], [5.89, 3.52, 31.12], [7.97, 3.49, 29.54], [5.9, 2.11, 28.82], [7.98, 2.0, 27.2], [9.99, 6.6, 38.04], [3.77, 6.61, 36.44], [10.02, 5.07, 35.81], [3.79, 5.06, 34.22], [10.02, 6.6, 31.11], [3.8, 6.42, 29.51], [10.02, 4.96, 28.92], [3.73, 5.01, 27.24], [5.84, 6.6, 38.04], [7.92, 6.61, 36.44], [5.87, 5.07, 35.81], [7.94, 5.06, 34.22], [5.86, 6.59, 31.08], [7.94, 6.35, 29.53], [5.89, 4.94, 28.79], [8.02, 4.97, 27.23]], "largest_force_eV_per_A": 0.022}, "notes_on_the_results": {"known_limit": "Against measurements of liquid metals on crystals with a gap, this method's works of separation did worse than predicting no change. They are those of ideal, clean faces, and can be many times the measured ones, above all on diamond, SiC and nitrides. Where our DFT code holds a lanthanide's 4f shell in the core, it uses pslibrary's PAW files with an added f projector. That projector was set by agreement with VASP, so a repeat in VASP isn't wholly independent. ", "warnings": ["LaLuO₃'s bare levels, and so the dipole, are those of its partly filled plane, and may be far from a real surface's. So may the line-up, where the crystals hardly bond."]}, "run_times": ["structure search with the learned potential PET-MAD and D3 (148 atoms): 582 s on 16 vCPUs (AMD EPYC).", "r²SCAN+rVV10 potentials and edges of a bulk crystal in our DFT code (20 atoms): 13 s on 16 vCPUs (AMD EPYC).", "HSE06 band edges of a bulk crystal in our DFT code (20 atoms): 108 s on 60 vCPUs (AMD EPYC).", "r²SCAN+rVV10 relaxation of a slab in our DFT code, 6 runs (100 to 148 atoms): 292 to 5,863 s each on 16 vCPUs (AMD EPYC, Intel Xeon).", "r²SCAN+rVV10 single point of a slab in our DFT code, 4 runs (100 to 148 atoms): 268 to 6,807 s each on 16 vCPUs (AMD EPYC, Intel Xeon).", "r²SCAN+rVV10 relaxation of a slab in our DFT code (48 atoms): 24 s on 16 vCPUs (AMD EPYC).", "r²SCAN+rVV10 single point of a slab in our DFT code (48 atoms): 25 s on 16 vCPUs (AMD EPYC)."]}